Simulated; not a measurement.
{"reaction": "WF6 + SiH3NHSiH3 → W(N(SiH3)2)F5 + HF", "site": "SiH3NHSiH3 stands for an imide bridge. The surface is silicon nitride.", "what": "Exchange. It breaks W–F and H–N, and makes W–N and H–F.", "about": "In area-selective deposition, unwanted growth often starts at a few sites or flaws of the surface that should stay bare. This is one first reaction at such a site, of a precursor, a fragment of one, an inhibitor, a co-reactant or a by-product. The second reactant is a small molecule that stands for one site of a surface, and its other groups only cap the bonds that would go on into the solid. It's free in the gas, so it lacks the solid's stiffness, crowding and neighbouring sites, and a cap that bends round and binds can set a value or a trend. Each molecule is taken as a monomer, though some dimerise, as many of Al's do. The entropies and rates are those of two free molecules, so they don't give a chance of sticking to a surface. The reaction was listed by rule, so the same pair may react faster in another way, and its molecules may never have been made. A complex may be held by a cap, and needn't be the lowest. Formulas show which atoms were joined at the start, and no multiple bonds.", "method": {"program": "PySCF 2.15.1, in Gaussian basis sets with density fitting. Elements beyond Kr have scalar-relativistic core potentials, and lighter ones no relativity.", "search": "The learned potential OrbMol-v2 searched each molecule's shapes, conformers and spins. It sought the path from random guesses with the bonds half made, and by drawing the free molecules together, and followed each saddle down on both sides. Isomers of one complex are taken to interconvert freely.", "structures": "The lowest few forms of each molecule and the lowest path's saddles were relaxed in ωB97X-D3(BJ), in def2-TZVP with def2-SVP on C and H. So were that path's intermediates, and the reactants' complex and the deepest one where the potential binds them by over 34 kJ/mol, in one whole spin. That functional also gave the harmonic vibrations (by finite differences), the dipoles, the Mayer bond orders and the Hirshfeld charges, whose free atoms are spherical, spin-restricted Hartree–Fock ones.", "energies": "Single points on those structures in def2-TZVPD, with no counterpoise correction. ωB97M-V is the main method, and each molecule has the spin that is lowest in it. Open shells are unrestricted, and so is a singlet saddle, pair's complex or molecule with a partly filled d shell, where ωB97X-D3(BJ) finds that lower. Those states were tested for stability only in that functional, from which the others start. The d⁰ molecules of Cr, Ru and Os were tested too, unless a doubt says otherwise, but are taken as open shells only where all four functionals prefer that by 8 kJ/mol or more, since exact exchange favours it. Other singlet molecules are restricted and untested. r²SCAN has no exact exchange, and usually puts barriers too low. Spin–orbit coupling is left out, but for the levels of free O, OH and halogen atoms, which are from separate first-order PBE0 runs in our DFT code.", "CCSD(T)": "On restricted Hartree–Fock orbitals with a frozen core, in def2-TZVPP, plus MP2's change on going to def2-QZVPP. It isn't extrapolated to a complete basis. Transition metals' outer s and p shells, and the d shells of Ga to Br and In to I, are correlated in these valence bases with no counterpoise correction, which overbinds their saddles and complexes (by up to 26 kJ/mol, or 39%, in a few tests in MP2).", "thermal_terms": "Ideal gases at 1 bar, of rigid rotors with unscaled harmonic vibrations, each in one conformer. The entropy of modes under about 100 cm⁻¹ is damped by Grimme's formula. All the methods share these terms.", "rates": "Transition-state theory from the free reactants over each saddle, with Eckart's tunnelling. That is in series with their meeting, as hard spheres 5 Å across, and with the products' parting, by detailed balance with such a meeting (or for a single product, with its falling apart at kT/h). They're forward rates, in the limit of high pressure, with any complex in a steady state. An error of 10 kJ/mol changes one eightfold at 300 °C. The shared entropies' error can be tenfold too, and isn't in the spread."}, "known_errors": ["Against measurements on small molecules, ωB97M-V missed three of our five marks. Its reaction enthalpies are off by 7 kJ/mol on average (8%) in 27 cases with no transition metal, which passed, and by 20 (24%) in 14 with one, which missed. Its 16 rates of abstraction are off threefold on average, which passed. Its 12 other rates are off twentyfold, and their changes between like cases by 106%, which missed. The worst are its only two of transition metals: Ti(NMe2)4 with NH3 is ten million times too slow, for no known reason, and Fe(CO)4 with H2, which changes spin, 20,000 times too fast. Its 20 activation energies are off by 7 kJ/mol (42%), which missed. In that order CCSD(T), which lacks that Ti case, is off by 6%, 16%, elevenfold, eightfold and 21%. Four more cases have no calculated rate. Nearly all the rates are of silanes and germanes, and none is of Mo, W, Ru, Rh or Ir, nor of an exchange between centres, a silylation, an addition to an oxo or a transfer of O.", "In 47 random cases with a rate, most of them small, a separate search from other random starts gave one over ten times higher in 1 (2%), by 300,000 times, and over ten times lower in 2.", "DFT refines only the potential's lowest saddle for a stage, unless that fails. ", "No site's model was checked against a measurement on a surface. So a small difference between two sites may be chance."], "molecules": {"WF6": {"spin": "singlet", "reacting_bonds": ["W–F 1.84 Å, order 1.09"], "charges_e": ["W +0.99"], "dipole_D": 0.0, "symmetry_number": 24}, "SiH3NHSiH3": {"spin": "singlet", "reacting_bonds": ["H–N 1.01 Å, order 0.91"], "dipole_D": 0.92, "symmetry_number": 2}, "W(N(SiH3)2)F5": {"spin": "singlet", "reacting_bonds": ["W–N 1.91 Å, order 1.27"], "charges_e": ["W +0.93"], "dipole_D": 4.18, "symmetry_number": 2}, "HF": {"spin": "singlet", "reacting_bonds": ["H–F 0.93 Å, order 0.97"], "dipole_D": 1.9, "symmetry_number": 1}}, "reaction_enthalpy_at_298_K_kJ_mol": {"ωB97M-V": 43.4, "PW6B95-D3(BJ)": 36.0, "PBE0-D3(BJ)": 39.8, "r²SCAN-D4": 50.3, "CCSD(T)": 27.9, "range": "22.4 kJ/mol, 57% of their mean size", "signs": "agree"}, "of_which_zero_point_kJ_mol": -5.6, "reaction_entropy_at_298_K_J_mol_K": -15.3, "ωB97M-V_reaction_free_energy_at_1_bar_kJ_mol": {"100 °C": 49.4, "200 °C": 51.0, "300 °C": 52.5, "400 °C": 53.9}, "paths": [{"whole_spin": "singlet", "tries": 128, "path": "The lowest found. A lower one may exist.", "stages": [{"saddle_between": "the reactants' complex and the products' complex, by descents on the potential, whose saddle is like this one", "imaginary_mode_cm-1": "247i", "enthalpy_over_the_free_reactants_at_298_K_kJ_mol": {"ωB97M-V": 104.5, "PW6B95-D3(BJ)": 99.7, "PBE0-D3(BJ)": 102.1, "r²SCAN-D4": 99.3, "CCSD(T)": 97.9, "range": "6.6 kJ/mol, 7% of their mean size", "signs": "agree"}, "of_which_zero_point_kJ_mol": 2.8, "entropy_at_298_K_J_mol_K": -186.6, "parting": ["W–F 2.32 Å, order 0.35", "H–N 1.46 Å, order 0.24"], "forming": ["W–N 2.06 Å, order 0.88", "H–F 1.03 Å, order 0.69"], "charge_on_the_first_reactants_atoms_e": -0.03, "structure_Å": "W 0.00 0.00 0.00; F 1.12 -0.54 1.40; F -0.43 1.97 -1.15; F -0.60 1.16 1.30; F -1.79 -0.01 -0.45; F 0.40 -0.43 -1.77; F -0.29 -1.82 0.12; Si 2.76 0.77 -1.62; H 3.99 1.57 -1.33; H 3.09 -0.67 -1.54; H 2.23 1.16 -2.94; N 1.63 1.22 -0.33; H 0.58 2.03 -0.94; Si 2.47 1.93 1.06; H 1.53 2.16 2.17; H 3.57 1.02 1.47; H 3.04 3.21 0.60"}]}], "rates": {"°C": [100, 200, 300, 400], "log10_rate_constant_cm3_per_molecule_and_s": {"ωB97M-V": [-30.7, -27.4, -25.2, -23.7], "PW6B95-D3(BJ)": [-30.1, -26.9, -24.8, -23.3], "PBE0-D3(BJ)": [-30.4, -27.2, -25.0, -23.5], "r²SCAN-D4": [-30.0, -26.9, -24.8, -23.3], "CCSD(T)": [-29.8, -26.7, -24.6, -23.1], "range": [0.9, 0.7, 0.6, 0.6]}, "ωB97M-V_log10_chance_per_collision": [-21.2, -17.9, -15.8, -14.2], "ωB97M-V_limited_at_300_°C_by": "a saddle", "ωB97M-V_tunnelling_factor_at_the_highest_saddle": [1.0, 1.0, 1.0, 1.0]}, "run_times": ["search over shapes, conformers and spins, with the learned potential OrbMol-v2, 4 runs (2 to 15 atoms): 12 to 52 s each on 4 vCPUs (AMD EPYC, Intel Xeon).", "ωB97X-D3(BJ) relaxations and vibrations, and single points in four functionals, in PySCF (7 atoms): 278 s on 8 vCPUs (AMD EPYC).", "ωB97X-D3(BJ) relaxations and vibrations, and single points in four functionals, in PySCF, 2 runs (2 to 10 atoms): 10 to 154 s each on 4 vCPUs (AMD EPYC, Intel Xeon).", "ωB97X-D3(BJ) relaxations and vibrations, and single points in four functionals, in PySCF (15 atoms): 1,044 s on 16 vCPUs (AMD EPYC).", "search for a reaction's path, with the learned potential OrbMol-v2, 2 runs (17 atoms): 297 to 311 s each on 16 vCPUs (Intel Xeon).", "ωB97X-D3(BJ) saddle search and vibrations, and single points in four functionals, in PySCF (17 atoms): 1,265 s on 16 vCPUs (AMD EPYC).", "CCSD(T) in a triple-zeta basis, and MP2 in that and a quadruple-zeta one, in PySCF, 2 runs (15 to 17 atoms): 4,143 to 8,514 s each on 32 vCPUs (AMD EPYC).", "CCSD(T) in a triple-zeta basis, and MP2 in that and a quadruple-zeta one, in PySCF (7 atoms): 630 s on 16 vCPUs (AMD EPYC).", "CCSD(T) in a triple-zeta basis, and MP2 in that and a quadruple-zeta one, in PySCF (10 atoms): 98 s on 8 vCPUs (AMD EPYC).", "CCSD(T) in a triple-zeta basis, and MP2 in that and a quadruple-zeta one, in PySCF (2 atoms): 4 s on 4 vCPUs (AMD EPYC)."]}